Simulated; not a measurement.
{"formula": "HfMn4In", "space_group": "F-43m", "property": "plasma frequency and Fermi velocity", "method": {"name": "r²SCAN", "program": "The DFT code and BoltzTraP2 26.3.1", "known_error": "In our tests on 28 metals, its plasma frequencies missed the measured ones by 13% in the median and were mostly too high, most of all in the magnets Fe and FeSn, at 1.7 and 2.6 times the measured."}, "notes": ["BoltzTraP2 interpolated the bands from 686 irreducible k-points. The sums over the Fermi surface are at 300 K, without spin–orbit coupling, averaged over magnetic domains. The plasma frequency is Drude's, unscreened. All electrons are taken to have one mean free path λ, which isn't calculated. Correlations that make electrons heavier are left out.", "These are the figures of the magnetic order that is given, and can change much with that order.", "The remaining notes are on the crystal's structure and ground state.", "r²SCAN can give a metal moments that are too large, or that the real one lacks, and can choose the wrong order.", "r²SCAN's large moments on Mn made several metals' volumes over 5% too large in our tests."], "caution": "The crystal's structure or ground state is in some doubt; see the notes after the results.", "structure": {"cell": {"a": 7.279}, "sites": [["Hf", "4a", 0, 0, 0], ["Mn", "16e", 0.6245, 0.6245, 0.6245], ["In", "4c", 0.25, 0.25, 0.25]], "relaxed_in": "r²SCAN", "starting_structure": "a guess, made by putting other elements into a known structure and scaling its cell"}, "values": {"plasma_frequency_eV": 2.09, "rms_fermi_velocity_1e5_m_per_s": 1.88, "resistivity_times_mean_free_path_1e-16_ohm_m2": 22.7}, "ground_state": {"method": "r²SCAN", "program": "dft", "energy_above_hull_meV_per_atom": 29, "magnetic_order": "antiferromagnetic"}, "notes_on_the_results": {"notes": ["On their own k-mesh, these sums have 0.76 states per eV and atom at the Fermi level.", "The remaining notes are on the crystal's structure and ground state.", "In its magnetic order, a distortion strains the crystal by up to 0.6% and shifts atoms by up to 0.03 Å, which is averaged out in the structure that is given."]}, "run_times": {"this_property": ["r²SCAN single point with band energies, 8 runs (12 atoms, 490 k-points, spin-polarised): from 33 s (bands at 50 k-points) to 1.9 min (bands at 320 k-points) on 16 vCPUs (AMD EPYC), summing to 9.6 min.", "BoltzTraP2, band interpolation and Boltzmann transport, 4 runs (12 atoms, 14 bands): from 4 s (50 irreducible k-points) to 7 s (686 irreducible k-points) on 4 vCPUs (Intel Xeon), summing to 19 s.", "Together these used 2.6 vCPU-hours."]}}